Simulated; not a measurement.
{"formula": "Al2TeO6", "space_group": "P321", "property": "band gap", "method": {"name": "HSE06, without phonons or spin–orbit coupling, but for the values that name the coupling", "program": "dft", "known_error": "In our tests on crystals other than halides to which it gave 4 to 6 eV, HSE06 missed 14 measured band gaps by 0.4 eV on average, nearly always too narrow, and 28 edges of absorption by as much, either way."}, "notes": ["The change that spin–orbit coupling makes to the gap is from HSE06 made self-consistent with it."], "values": {"band_gap_eV": 5.07, "gap_type": "direct", "valence_top_at": "Γ", "conduction_bottom_at": "Γ", "least_direct_gap_eV": 5.07, "band_gap_with_spin_orbit_eV": 5.08, "least_direct_gap_with_spin_orbit_eV": 5.08}, "structure": {"cell": {"a": 8.297, "c": 4.35}, "sites": [["Al", "3e", 0.3576, 0, 0], ["Al", "3f", 0.6928, 0, 0.5], ["Te", "1a", 0, 0, 0], ["Te", "2d", "1/3", "2/3", 0.4903], ["O", "6g", 0.1028, 0.2245, 0.2329], ["O", "6g", 0.1092, 0.5703, 0.2541], ["O", "6g", 0.2174, 0.4418, 0.7274]], "relaxed_in": "r²SCAN", "starting_structure": "a guess, made by putting other elements into another crystal's structure, and relaxing or resizing it with learned potentials"}, "ground_state": {"method": "r²SCAN", "program": "dft", "energy_above_hull_meV_per_atom": 66, "band_gap_eV": 3.9, "band_gap_with_spin_orbit_eV": 3.9, "magnetic_order": "none"}, "notes_on_the_results": {"notes": ["The remaining notes are on the crystal's structure and ground state.", "The crystal lies 66 meV per atom above another structure of this formula, one built by analogy with a form of Ga₂TeO₆, in space group P4_2/mnm."]}, "run_times": {"this_property": ["HSE06 single point with band energies (27 atoms, 36 k-points, bands at 2 k-points): 37 s on 16 vCPUs (AMD EPYC).", "HSE06 single point (27 atoms, 16 k-points): 14 s on 16 vCPUs (AMD EPYC).", "HSE06+SOC single point (27 atoms, 16 k-points): 1.8 min on 16 vCPUs (AMD EPYC).", "Together these used 42 vCPU-minutes."]}}